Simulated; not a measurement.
{"property": "nucleation of a metal on a surface: a small cluster, flat against heaped", "metal": "Pd", "atoms": 2, "substrate": "bare TiC(100)", "series": ["Pd clusters on bare TiC(100), by the number of atoms", "Clusters of 2 atoms on bare TiC(100), by the metal", "Clusters of 2 Pd atoms, by the substrate"], "slab": "The slab was cut from the bulk crystal, with 4 atomic layers. The lowest 2 are held at the bulk's places. Its cell has 104 atoms. ", "method": "Plane-wave PAW DFT, with a dipole correction, a 3×3 k-mesh and 0.15 eV of Gaussian smearing, from which the energies are extrapolated to none. r²SCAN+rVV10 (cutoff 450 eV) chose the structures. RPBE (420 eV) and PBEsol (420 eV) relaxed those again wherever they give a value, with no wider search. All are on r²SCAN+rVV10's lattice. In the DFT code each final energy had a search for lower electronic states with collinear spins, which doesn't try every magnetic order. There is no spin–orbit, zero-point or thermal term, and no vibrations were calculated. The free atom is in each method's lowest state, which needn't be the real atom's.", "search": "The learned potentials PET-MAD-S v1.6.0 and PET-OMat-S v1.0.0 (with D3) and a third one relaxed 350 random, grown and altered starts, and any that split or came within 4.3 Å of its periodic image was dropped. r²SCAN+rVV10 at 450 eV on a 2×2 k-mesh shifted off Γ began to relax 9 of their low structures, and went on with 3, of which 1 had the full settings. A potential also chose some of the relaxations' steps, but every structure here ends on DFT's own forces (at most 0.06 eV/Å, or 0.08 in the other relaxed methods).", "definitions": "A cluster is heaped if an atom sits on top of others, or stands over 1.2 Å above one and clearly further from the slab, so an upright one counts. Any other is called flat, and can be tilted, puckered or even three-dimensional. Either may be a saddle. One under which a bond of the slab has parted counts apart, as reacted. Reactions, alloying and defects weren't searched for. But for their difference, the energies are of the lower of flat and heaped, and a positive binding is a gain.", "known_errors": "This method missed our own marks against measurements. In r²SCAN+rVV10, dimers' binding on metals had a median error of 47% (0.09 eV; always guessing the measured median gives 34%), too strong in 6 of 14, with the right sign in 10 of 11 changes over 0.1 eV. Lone atoms' binding, nearly all on metals, had a median error of 26% (0.53 eV; always guessing the measured median gives 15%), too strong in 21 of 26, with the right sign in 48 of 62 changes over 0.1 eV. Whether the flat cluster of six is the lower gave the observed wetting in 50 of 59 pairs, and wrongly said 'wets' in 9 and 'does not wet' in 0, while guessing that metals alone are wetted gets 50. No nitride, silica or passivated face was among these. A search of twice the effort from another seed, on 25 random pairs of this sort, ended over 0.1 eV lower for 8 of 129 structures and as much higher for 1 (by at most 1.2 eV, or 11% of that one's binding against free atoms). It found 6 forms that the first hadn't, and missed 3. With a denser mesh (and a metal one layer thicker) or a wider sheet, the binding per atom of 12 clusters of four against free atoms moved by at most 0.09 eV (2%). Heaped less flat moved by at most 0.11 eV (10% of its mean size), but for one case whose new search missed the lowest heap, by 2.0 eV.", "doubts": ["Bulk Pd is magnetic in r²SCAN+rVV10 and RPBE, which the real metal isn't."], "energies_eV": {"binding per atom, against lone adatoms": {"r²SCAN+rVV10": 0.21, "RPBE": 0.16, "PBEsol": 0.23}, "binding of the last atom, against a lone adatom": {"r²SCAN+rVV10": 0.43, "RPBE": 0.31, "PBEsol": 0.47}, "energy per atom over the bulk metal": {"r²SCAN+rVV10": 0.7, "RPBE": 0.39, "PBEsol": 0.63}, "binding per atom, against free atoms": {"r²SCAN+rVV10": 3.74, "RPBE": 2.71, "PBEsol": 3.82}}, "agreement_on_the_sign": {"binding per atom, against lone adatoms": "all 3 methods agree"}, "forms_not_found": {"heaped": "Of the heaped structures that r²SCAN+rVV10 followed, 1 became flat."}, "structures_in_r²SCAN+rVV10": {"surface_cell_ang": [[11.02, 0.0], [0.0, 11.02]], "flat": {"shape": "a line", "raised_atoms": 0, "distances_between_neighbours_ang": [2.76], "each_atom's_nearest_in_the_slab_ang": ["C 1.96", "C 1.96"], "heights_over_the_clean_slab's_highest_atom_but_H_ang": [1.9, 1.9], "largest_move_of_a_slab_atom_but_H_ang": 0.06, "bader_charge_e": -0.37, "atoms'_Hirshfeld_moments_muB": [0.0, 0.0], "moment_of_the_cell_muB": 0.0, "work_function_eV": 4.01, "binding_within_the_cluster_lifted_off_and_frozen_eV": 1.26, "binding_of_that_frozen_cluster_to_the_slab_eV": 6.22, "distance_to_its_periodic_image_ang": 8.8, "atoms_from_its_middle_ang": ["Pd -0.76 -1.15 0.00", "Pd 0.76 1.15 0.00"], "nearest_slab_atoms_ang": ["C -0.86 -1.28 -1.95", "C 0.86 1.29 -1.95", "Ti 1.31 -0.87 -1.98", "Ti -1.32 0.88 -1.98", "Ti -0.42 -3.42 -2.00", "Ti 0.42 3.43 -2.00", "Ti -3.00 -1.70 -2.00", "Ti 3.00 1.71 -2.00"]}}, "lone_adatom": {"binding_against_the_free_atom_eV": {"r²SCAN+rVV10": 3.53, "RPBE": 2.55, "PBEsol": 3.59}, "in_r²SCAN+rVV10": {"each_atom's_nearest_in_the_slab_ang": ["C 1.95"], "heights_over_the_clean_slab's_highest_atom_but_H_ang": [1.88], "largest_move_of_a_slab_atom_but_H_ang": 0.07, "bader_charge_e": -0.19, "atoms'_Hirshfeld_moments_muB": [0.0], "moment_of_the_cell_muB": 0.0, "work_function_eV": 4.16}}, "free_atom's_unpaired_electrons": {"r²SCAN+rVV10": 0.0, "RPBE": 0.0, "PBEsol": 0.0}, "bulk_metal_cohesive_energy_eV": {"r²SCAN+rVV10": 4.44, "RPBE": 3.09, "PBEsol": 4.44}, "clean_slab_in_r²SCAN+rVV10": {"work_function_eV": 4.5}, "run_times": ["relaxations with a learned potential, and not DFT, 5 runs (105 to 106 atoms): 1 to 10 s each on one shared H100.", "search for a cluster's structures on the learned potential PET-MAD-S v1.6.0, 2 runs (105 to 106 atoms): 158 to 409 s each on 8 vCPUs (AMD EPYC).", "search for a cluster's structures on the learned potential PET-OMat-S v1.0.0, 2 runs (105 to 106 atoms): 104 to 373 s each on 8 vCPUs (AMD EPYC, Intel Xeon).", "r²SCAN+rVV10 points of a first look at a cluster, in the DFT code, 4 runs (105 to 106 atoms): 10 to 16 s each on one H100.", "r²SCAN+rVV10 points of a first look at a cluster (first steps chosen on PET-MAD-S v1.6.0, corrected to them), in the DFT code, 3 runs (105 to 106 atoms): 18 to 20 s each on one H100.", "r²SCAN+rVV10 points of a first look at a cluster (first steps chosen on PET-OMat-S v1.0.0, corrected to them), in the DFT code, 9 runs (105 to 106 atoms): 17 to 25 s each on one H100.", "r²SCAN+rVV10 points that relax a cluster (first steps chosen on PET-OMat-S v1.0.0, corrected to them), in the DFT code, 4 runs (105 to 106 atoms): 19 to 63 s each on one H100.", "r²SCAN+rVV10 points that relax a cluster, with the search for lower states, in the DFT code, 2 runs (105 to 106 atoms): 31 s each on one H100.", "RPBE points that relax a cluster, with the search for lower states, in the DFT code (106 atoms): 23 s on one H100.", "PBEsol points that relax a cluster, with the search for lower states, in the DFT code (106 atoms): 28 s on one H100.", "r²SCAN+rVV10 single points of a cluster lifted off its slab, with the search for lower states, in the DFT code (2 atoms): 9 s on one H100.", "r²SCAN+rVV10 relaxation of a clean slab (104 atoms): 403 s on 16 vCPUs (AMD EPYC).", "test of whether clusters break a slab's bonds, on the learned potential PET-MAD-S v1.6.0 (108 atoms): 99 s on 4 vCPUs (Intel Xeon).", "test of whether clusters break a slab's bonds, on the learned potential PET-OMat-S v1.0.0 (108 atoms): 98 s on 4 vCPUs (AMD EPYC).", "drawing of a cluster's random starts, 14 runs (105 to 110 atoms): 3 to 4 s each on 4 vCPUs (AMD EPYC, Intel Xeon).", "r²SCAN+rVV10 points that relax a cluster, with the search for lower states (first steps chosen on PET-OMat-S v1.0.0, corrected to them), in the DFT code (105 atoms): 42 s on one H100.", "RPBE relaxation of a clean slab, 2 runs (104 atoms): 24 to 392 s each on 16 vCPUs (AMD EPYC).", "RPBE points that relax a cluster, with the search for lower states (first steps chosen on PET-OMat-S v1.0.0, corrected to them), in the DFT code (105 atoms): 33 s on one H100.", "PBEsol relaxation of a clean slab, 2 runs (104 atoms): 23 to 453 s each on 16 vCPUs (AMD EPYC).", "PBEsol points that relax a cluster, with the search for lower states (first steps chosen on PET-OMat-S v1.0.0, corrected to them), in the DFT code (105 atoms): 44 s on one H100.", "r²SCAN+rVV10 single point of a clean slab, with the search for lower states, in the DFT code (104 atoms): 398 s on 16 vCPUs (AMD EPYC).", "r²SCAN+rVV10 states of a free atom in the DFT code (1 atoms): 108 s on 8 vCPUs (AMD EPYC).", "r²SCAN+rVV10 relaxation of a bulk metal in the DFT code (1 atoms): 9 s on 8 vCPUs (AMD EPYC).", "RPBE single point of a clean slab, with the search for lower states, in the DFT code (104 atoms): 231 s on 16 vCPUs (AMD EPYC).", "RPBE states of a free atom in the DFT code (1 atoms): 18 s on 8 vCPUs (AMD EPYC).", "RPBE relaxation of a bulk metal in the DFT code (1 atoms): 12 s on 8 vCPUs (AMD EPYC).", "PBEsol single point of a clean slab, with the search for lower states, in the DFT code (104 atoms): 243 s on 16 vCPUs (AMD EPYC).", "PBEsol states of a free atom in the DFT code (1 atoms): 14 s on 8 vCPUs (AMD EPYC).", "PBEsol relaxation of a bulk metal in the DFT code (1 atoms): 7 s on 8 vCPUs (AMD EPYC)."]}